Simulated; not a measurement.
{"formula": "Ni8RuS8", "space_group": "Fm-3m", "property": "magnetic ground state among collinear orders", "method": {"name": "r²SCAN", "program": "dft", "known_error": "On metals of V to Ni other than oxides and halides in our tests, it told rightly whether a magnet has a net moment or is an antiferromagnet in 82 of 96, made strong magnets' net moments 14% too large on average, and gave moments to 13 of 22 that have no magnetic order. Its competing phases and elements may have used any of our builds. Put on one zero, their energies agreed within 0.13 meV per atom in nine of ten, but about one magnetic run in fifty ended in another state."}, "notes": ["The moments are spins alone, and a site's is that within a sphere whose radius is about 0.4 of its atom's shortest bond.", "A label such as S2 counts that element's sites, in the structure's order.", "The polarisation is averaged over about 0.1 eV.", "Moments that are too large can reverse the polarisation's sign, as they do in iron.", "In our tests r²SCAN made most magnetic metals' net moments too large, a few by over half. A weak moment can be several times too large, and even a large one may not be real."], "caution": "Some of these results are doubtful; see the notes after them.", "values": {"magnetic_order": "ferromagnetic", "kind_of_order_is_decided_in_this_method": false, "net_moment_μB_per_formula_unit": 2.23, "magnetisation_T": 0.11, "site_moments_μB": {"Ni": 0.23, "Ru": -0.05, "S2": 0.05}, "spin_polarisation_at_fermi_level_percent": 48, "list_of_orders": [{"order": "parallel spins", "energy_meV_per_magnetic_atom": 0}, {"order": "spins opposed in 2/3 of the Ni–Ni pairs at 3.48 Å", "energy_meV_per_magnetic_atom": 0.1}, {"order": "no moments", "energy_meV_per_magnetic_atom": 2.5}]}, "structure": {"cell": {"a": 9.94}, "sites": [["Ni", "32f", 0.3737, 0.3737, 0.3737], ["Ru", "4a", 0, 0, 0], ["S", "8c", 0.25, 0.25, 0.25], ["S", "24e", 0.2401, 0, 0]], "relaxed_in": "r²SCAN", "starting_structure": "a guess, made by putting other elements into another crystal's structure, and relaxing or resizing it with learned potentials"}, "ground_state": {"method": "r²SCAN", "program": "dft", "energy_above_hull_meV_per_atom": 0}, "notes_on_the_results": {"notes": ["By their coarse meshes of k-points, the list's energies can be several meV off.", "The magnetic order is undecided, since the lowest states are too close to rank with confidence. One of them has opposed spins and no net moment, and the values are for another. DFT often gives a metal weak moments that the real one lacks, so this one's may not be real.", "This is the lowest state found from 21 collinear starts. The list's distances and energies, per Ni, are from rougher runs with fewer k-points, on the structure relaxed from parallel spins. With the full k-points, and relaxed only where that promised a gain, the best other state lies 0.8 meV per Ni higher."]}}